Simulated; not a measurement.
{"subject": "Diffusion of P along the Σ5 (310)[001] symmetric tilt boundary of Cu (fcc)", "series": ["Solutes and the host's own atoms diffusing along the Σ5 (310)[001] symmetric tilt boundary of Cu (fcc), in which the moving element changes", "Diffusion of P along grain boundaries of Cu (fcc), in which the boundary changes", "Diffusion of P along the Σ5 (310)[001] symmetric tilt boundary of metals, in which the host changes"], "method": "Plane-wave PAW r²SCAN, at a cutoff of 450 eV, with no spin–orbit coupling, zero-point energy, tunnelling or entropy. The periodic cell has 160 sites and one defect, 9.1 Å from its images. Its size is fixed, as are the atoms at its second boundary, 11.6 Å away. The perfect crystal's cell has 108 sites, and meshes that are about as dense. A learned potential proposed the defect's forms and the hops between them, some of several atoms at once, within about 4.5 Å of the boundary. An optimiser of ours then relaxed on r²SCAN's forces the forms that might be lowest, and the forms and saddles of the lowest routes, aiming at 0.03 eV/Å, on 4 k-points and with a Gaussian smearing of 0.25 eV. Those runs had no spin. It passed by those of the host's hops that the potential, corrected by the case's DFT results, put about 0.3 eV or more under their route's top. For some lesser hop it found only a path that stays under the route's top, and no saddle. Each relaxed hop was traced from end to end, in steps that move no atom by more than about 1 Å, so a short one may have no points but its ends and its top. No frequencies were calculated. Each energy is a single point on 32 k-points, with a search for lower electronic states, extrapolated from a smearing of 0.15 eV. There the program solves a few k-points and interpolates to the rest, and the search's trials take a coarser mesh. The other methods are such single points on r²SCAN's deciding structures, on 32 k-points, scaled to their own volume of Cu: PBEsol (360 eV, lengths × 0.9964) and RPBE (360 eV, lengths × 1.0269). Lengths, charges and moments are r²SCAN's. A route is a chain of hops that carries P on without end, at least partly along the named direction, and its migration barrier is its highest point over that defect's lowest form. A guest and its vacancy or extra atom travel together, within about half the cell's width, so routes on which they part are left out. Each activation energy counts from the lowest state in its own cell, so where the boundary binds the mover it can have a higher one than the crystal and still carry more. An activation energy adds the cost of forming that defect from the lowest state of P in the same cell, with the host's atoms taken from or given to the perfect crystal.", "known_errors": "In random cases without a gap, a second search, twice as hard and on another potential, changed the easiest direction's value by 0.03 eV on average (2% of the mean value), and by over 0.1 eV in 4 of 32, and the other direction's by 0.02 eV on average (1% of the mean value), and by over 0.1 eV in 3 of 32. In tests, mostly of metals' grain boundaries, a new search in a cell of about twice the area changed the easiest direction's value by 0.15 eV on average (8% of the mean value), and by over 0.1 eV in 7 of 12, and the other direction's by 0.13 eV on average (6% of the mean value), and by over 0.1 eV in 3 of 11. One ordered boundary or interface at 0 K isn't a real one, which is more disordered and has many routes.", "lab_check": "This sort missed its lab check, of activation energies in metals. Differences between guests in one metal were off by 0.41 eV, or 148% of their measured size. Differences between metals' self-diffusion were off by 0.50 eV, or 54% of their measured size. Most guests' measurements are of the triple product, which includes segregation, and were compared with the route's top over the guest in the perfect crystal. The median of three of our higher-energy boundaries stood for a polycrystal. Each was taken in its easiest direction, though a real polycrystal needs the harder ones too.", "clean_boundary": {"method": "r²SCAN", "crystal": "fcc", "sigma": 5, "disorientation_deg": 36.87, "energy_J_m2": 0.972, "excess_volume_A": 0.33, "work_of_separation_J_m2": 2.82, "roomiest_hole_radius_A": 2.03, "roomiest_hole_radius_in_the_bulk_A": 1.79, "repeat_in_coincidence_cells": 1, "found_by": "A search of 1,189 trials on interatomic potentials, ranked by the learned PET-MAD, varied the grains' slide, the boundary's number of atoms and its repeat, at the crystal's composition. r²SCAN relaxed the lowest candidates, and this is the lowest of those that ended soundly, or the simplest that ties with it."}, "doubts": ["Some of these results are doubtful; see the notes after them."], "in_the_perfect_crystal": [{"defect": "P on a site", "searched": {"PET-MAD": {"starts": 5, "forms": 1}, "r²SCAN": {"forms": 1}}, "forms": [{"form": "A", "P": {"neighbours_A": {"Cu": [2.53, 2.53, 2.53, 2.53, 2.53, 2.53, 2.53, 2.53, 2.53, 2.53, 2.53, 2.53]}, "next_atom_beyond_those_A": 3.6, "Voronoi_volume_A3": 11.4, "from_the_nearest_Cu_site_A": 0.0, "Bader_charge_e": -0.57}, "over_the_lowest_form_eV": {"r²SCAN": 0.0}}], "lowest_form_over_the_lowest_state_of_P_here_eV": {"r²SCAN": 0.0, "PBEsol": 0.0, "RPBE": 0.0}}, {"defect": "P in place of Cu, with one Cu vacancy", "searched": {"PET-MAD": {"starts": 20, "forms": 5, "paths": 9}, "r²SCAN": {"forms": 1, "paths": 2}}, "forms": [{"form": "A", "P": {"neighbours_A": {"Cu": [2.48, 2.48, 2.48, 2.48, 2.5, 2.53, 2.53, 2.53, 2.53, 2.53, 2.54]}, "next_atom_beyond_those_A": 3.59, "Voronoi_volume_A3": 12.0, "from_the_nearest_Cu_site_A": 0.01, "Bader_charge_e": -0.57}, "emptiest_Cu_site_before_it_was_emptied": {"neighbours_A": {"Cu": [2.53, 2.53, 2.53, 2.53, 2.53, 2.53, 2.53, 2.53, 2.53, 2.53, 2.53, 2.53]}, "next_atom_beyond_those_A": 3.58, "Voronoi_volume_A3": 11.4}, "nearest_atom_to_that_site_now_A": 2.47, "P_to_that_A": 2.52, "over_the_lowest_form_eV": {"r²SCAN": 0.0}}], "lowest_form_over_the_lowest_state_of_P_here_eV": {"r²SCAN": 0.89, "PBEsol": 1.01, "RPBE": 0.78}, "main_hops": [{"hop": 1, "between_forms": ["A", "A"], "atoms_that_move_A": [["P", 2.52]], "P_at_the_top": {"neighbours_A": {"Cu": [2.25, 2.25, 2.26, 2.26]}, "next_atom_beyond_those_A": 2.73, "Voronoi_volume_A3": 14.1, "Bader_charge_e": -0.41}, "top_over_its_two_ends_eV": {"r²SCAN": [0.6, 0.6]}, "top_over_the_lowest_form_eV": {"r²SCAN": 0.6}}, {"hop": 2, "between_forms": ["A", "A"], "atoms_that_move_A": [["Cu", 2.42]], "Cu_at_the_top": {"neighbours_A": {"P": [2.25], "Cu": [2.34, 2.36, 2.37, 2.68, 2.68, 2.79, 2.79]}, "next_atom_beyond_those_A": 3.22, "Voronoi_volume_A3": 14.4, "Bader_charge_e": 0.15}, "top_over_its_two_ends_eV": {"r²SCAN": [0.62, 0.62]}, "top_over_the_lowest_form_eV": {"r²SCAN": 0.62}}], "lowest_route_in_any_direction": {"hops_in_a_repeat": 4, "repeat_A": 2.53, "highest_hop": 2, "migration_barrier_eV": {"r²SCAN": 0.62, "PBEsol": 0.63, "RPBE": 0.51}}}, {"defect": "P as an interstitial, or on a site beside an interstitial Cu atom", "searched": {"PET-MAD": {"starts": 59, "forms": 5, "paths": 168}, "r²SCAN": {"forms": 1, "paths": 1, "further_tops_looked_at": 1}}, "forms": [{"form": "A", "P": {"neighbours_A": {"Cu": [2.06, 2.15, 2.15, 2.15, 2.16, 2.39]}, "next_atom_beyond_those_A": 2.72, "Voronoi_volume_A3": 9.7, "from_the_nearest_Cu_site_A": 1.21, "Bader_charge_e": -0.44}, "host_atoms_well_off_their_sites": 1, "over_the_lowest_form_eV": {"r²SCAN": 0.0}}], "lowest_form_over_the_lowest_state_of_P_here_eV": {"r²SCAN": 2.29, "PBEsol": 2.41, "RPBE": 1.87}, "main_hops": [{"hop": 1, "between_forms": ["A", "A"], "atoms_that_move_A": [["P", 1.71], ["Cu", 1.21]], "P_at_the_top": {"neighbours_A": {"Cu": [2.02, 2.02, 2.27, 2.27, 2.28, 2.28]}, "next_atom_beyond_those_A": 2.79, "Voronoi_volume_A3": 9.8, "Bader_charge_e": -0.4}, "top_over_its_two_ends_eV": {"r²SCAN": [0.63, 0.63]}, "top_over_the_lowest_form_eV": {"r²SCAN": 0.63}}], "lowest_route_in_any_direction": {"hops_in_a_repeat": 2, "repeat_A": 2.53, "highest_hop": 1, "migration_barrier_eV": {"r²SCAN": 0.63, "PBEsol": 0.64, "RPBE": 0.55}}}], "at_the_boundary": [{"defect": "P on a site", "searched": {"PET-MAD": {"starts": 25, "forms": 9}, "r²SCAN": {"forms": 2}}, "forms": [{"form": "A", "P": {"height_A": 1.21, "neighbours_A": {"Cu": [2.24, 2.37, 2.37, 2.38, 2.39, 2.48, 2.48, 2.51, 2.77, 2.78]}, "next_atom_beyond_those_A": 3.4, "Voronoi_volume_A3": 11.6, "from_the_nearest_Cu_site_A": 0.08, "Bader_charge_e": -0.57}, "over_the_lowest_form_eV": {"r²SCAN": 0.0}}, {"form": "B", "P": {"height_A": 0.0, "neighbours_A": {"Cu": [2.37, 2.38, 2.38, 2.38, 2.38, 2.38, 2.48, 2.48, 2.6, 2.6]}, "next_atom_beyond_those_A": 3.46, "Voronoi_volume_A3": 11.0, "from_the_nearest_Cu_site_A": 0.04, "Bader_charge_e": -0.63}, "over_the_lowest_form_eV": {"r²SCAN": 0.03}}], "lowest_form_over_the_lowest_state_of_P_here_eV": {"r²SCAN": 0.0, "PBEsol": 0.0, "RPBE": 0.0}}, {"defect": "P in place of Cu, with one Cu vacancy", "searched": {"PET-MAD": {"starts": 202, "forms": 179, "paths": 276}, "r²SCAN": {"forms": 16, "paths": 12, "further_tops_looked_at": 13}}, "forms": [{"form": "A", "P": {"height_A": 0.02, "neighbours_A": {"Cu": [2.32, 2.33, 2.34, 2.34, 2.35, 2.35, 2.41, 2.52, 2.52]}, "next_atom_beyond_those_A": 3.39, "Voronoi_volume_A3": 10.8, "from_the_nearest_Cu_site_A": 0.08, "Bader_charge_e": -0.66}, "emptiest_Cu_site_before_it_was_emptied": {"height_A": 1.15, "neighbours_A": {"Cu": [2.29, 2.42, 2.44, 2.44, 2.44, 2.51, 2.52, 2.52, 2.65, 2.65]}, "next_atom_beyond_those_A": 3.43, "Voronoi_volume_A3": 11.9}, "nearest_atom_to_that_site_now_A": 1.81, "P_to_that_A": 2.59, "over_the_lowest_form_eV": {"r²SCAN": 0.0}}, {"form": "B", "P": {"height_A": 1.21, "neighbours_A": {"Cu": [2.24, 2.34, 2.36, 2.37, 2.38, 2.48, 2.49, 2.52, 2.74, 2.75]}, "next_atom_beyond_those_A": 3.38, "Voronoi_volume_A3": 11.5, "from_the_nearest_Cu_site_A": 0.08, "Bader_charge_e": -0.57}, "emptiest_Cu_site_before_it_was_emptied": {"height_A": 1.15, "neighbours_A": {"Cu": [2.29, 2.42, 2.44, 2.44, 2.44, 2.51, 2.52, 2.52, 2.65, 2.65]}, "next_atom_beyond_those_A": 3.43, "Voronoi_volume_A3": 11.9}, "nearest_atom_to_that_site_now_A": 1.95, "P_to_that_A": 3.56, "over_the_lowest_form_eV": {"r²SCAN": 0.24}}, {"form": "C", "P": {"height_A": 0.32, "neighbours_A": {"Cu": [2.21, 2.25, 2.3, 2.3, 2.35, 2.36, 2.47, 2.47]}, "next_atom_beyond_those_A": 3.13, "Voronoi_volume_A3": 11.8, "from_the_nearest_Cu_site_A": 1.85, "Bader_charge_e": -0.53}, "emptiest_Cu_site_before_it_was_emptied": {"height_A": 1.15, "neighbours_A": {"Cu": [2.29, 2.42, 2.44, 2.44, 2.44, 2.51, 2.52, 2.52, 2.65, 2.65]}, "next_atom_beyond_those_A": 3.43, "Voronoi_volume_A3": 11.9}, "nearest_atom_to_that_site_now_A": 2.01, "P_to_that_A": 2.01, "over_the_lowest_form_eV": {"r²SCAN": 0.36}}, {"form": "D", "P": {"height_A": 2.28, "neighbours_A": {"Cu": [2.31, 2.36, 2.4, 2.41, 2.43, 2.46, 2.47, 2.51, 2.52]}, "next_atom_beyond_those_A": 3.03, "Voronoi_volume_A3": 11.9, "from_the_nearest_Cu_site_A": 0.2, "Bader_charge_e": -0.55}, "emptiest_Cu_site_before_it_was_emptied": {"height_A": 1.15, "neighbours_A": {"Cu": [2.29, 2.42, 2.44, 2.44, 2.44, 2.51, 2.52, 2.52, 2.65, 2.65]}, "next_atom_beyond_those_A": 3.43, "Voronoi_volume_A3": 11.9}, "nearest_atom_to_that_site_now_A": 1.73, "P_to_that_A": 4.3, "host_atoms_well_off_their_sites": 1, "over_the_lowest_form_eV": {"r²SCAN": 0.8}}, {"form": "E", "P": {"height_A": 1.89, "neighbours_A": {"Cu": [2.22, 2.27, 2.32, 2.33, 2.37, 2.52, 2.53, 2.77]}, "next_atom_beyond_those_A": 3.3, "Voronoi_volume_A3": 12.8, "from_the_nearest_Cu_site_A": 1.43, "Bader_charge_e": -0.52}, "emptiest_Cu_site_before_it_was_emptied": {"height_A": 2.71, "neighbours_A": {"Cu": [2.44, 2.44, 2.5, 2.51, 2.51, 2.52, 2.52, 2.54, 2.56, 2.56, 2.56, 2.89]}, "next_atom_beyond_those_A": 3.55, "Voronoi_volume_A3": 11.6}, "nearest_atom_to_that_site_now_A": 1.56, "P_to_that_A": 1.56, "over_the_lowest_form_eV": {"r²SCAN": 1.0}}], "lowest_form_over_the_lowest_state_of_P_here_eV": {"r²SCAN": 0.38, "PBEsol": 0.41, "RPBE": 0.3}, "main_hops": [{"hop": 1, "between_forms": ["B", "C"], "atoms_that_move_A": [["P", 2.01]], "P_at_the_top": {"height_A": 0.75, "neighbours_A": {"Cu": [2.19, 2.22, 2.23, 2.26, 2.39, 2.57]}, "next_atom_beyond_those_A": 2.85, "Voronoi_volume_A3": 12.5, "Bader_charge_e": -0.49}, "top_over_its_two_ends_eV": {"r²SCAN": [0.5, 0.38]}, "top_over_the_lowest_form_eV": {"r²SCAN": 0.74}}, {"hop": 2, "between_forms": ["E", "one that isn't listed"], "atoms_that_move_A": [["P", 1.55]], "P_at_the_top": {"height_A": 2.01, "neighbours_A": {"Cu": [2.23, 2.28, 2.33, 2.35, 2.49, 2.53, 2.78, 2.82, 2.9]}, "next_atom_beyond_those_A": 3.2, "Voronoi_volume_A3": 13.1, "Bader_charge_e": -0.5}, "top_over_the_lowest_form_eV": {"r²SCAN": 1.08}}, {"hop": 3, "between_forms": ["one that isn't listed", "one that isn't listed"], "atoms_that_move_A": [["Cu", 1.75]], "Cu_at_the_top": {"height_A": 1.13, "neighbours_A": {"Cu": [2.48, 2.48, 2.51, 2.6, 2.69, 2.72]}, "next_atom_beyond_those_A": 3.01, "Voronoi_volume_A3": 15.6, "Bader_charge_e": 0.09}, "top_over_the_lowest_form_eV": {"r²SCAN": 1.13}}, {"hop": 4, "between_forms": ["D", "E"], "atoms_that_move_A": [["Cu", 1.93], ["P", 1.39], ["Cu", 0.81]], "P_at_the_top": {"height_A": 2.05, "neighbours_A": {"Cu": [2.27, 2.31, 2.34, 2.43, 2.47, 2.51, 2.53, 2.66, 2.82]}, "next_atom_beyond_those_A": 3.06, "Voronoi_volume_A3": 12.2, "Bader_charge_e": -0.55}, "top_over_its_two_ends_eV": {"r²SCAN": [0.38, 0.17]}, "top_over_the_lowest_form_eV": {"r²SCAN": 1.18}}], "lowest_route_along_[001]": {"hops_in_a_repeat": 6, "repeat_A": {"[001]": 3.58, "[1-30]": 0.0}, "highest_hop": 1, "migration_barrier_eV": {"r²SCAN": 0.74, "PBEsol": 0.8, "RPBE": 0.63}}, "lowest_route_along_[1-30]": {"hops_in_a_repeat": 16, "repeat_A": {"[001]": 0.0, "[1-30]": 5.65}, "highest_hop": 4, "migration_barrier_eV": {"r²SCAN": 1.18, "PBEsol": 1.18, "RPBE": 1.03}}}, {"defect": "P as an interstitial, or on a site beside an interstitial Cu atom", "searched": {"PET-MAD": {"starts": 138, "forms": 35, "paths": 279}, "r²SCAN": {"forms": 9, "paths": 9, "further_tops_looked_at": 3}}, "forms": [{"form": "A", "P": {"height_A": 0.0, "neighbours_A": {"Cu": [2.24, 2.24, 2.27, 2.29, 2.29, 2.29, 2.29, 2.49, 2.49]}, "next_atom_beyond_those_A": 2.93, "Voronoi_volume_A3": 9.8, "from_the_nearest_Cu_site_A": 2.02, "Bader_charge_e": -0.58}, "over_the_lowest_form_eV": {"r²SCAN": 0.0}}, {"form": "B", "P": {"height_A": 1.17, "neighbours_A": {"Cu": [2.27, 2.28, 2.29, 2.34, 2.37, 2.46, 2.54, 2.56, 2.58]}, "next_atom_beyond_those_A": 3.0, "Voronoi_volume_A3": 11.4, "from_the_nearest_Cu_site_A": 0.26, "Bader_charge_e": -0.54}, "Cu_atom_farthest_off_a_site": {"height_A": 0.18, "neighbours_A": {"P": [2.27], "Cu": [2.31, 2.34, 2.35, 2.37, 2.37, 2.38, 2.53, 2.56, 2.57]}, "next_atom_beyond_those_A": 2.98, "Voronoi_volume_A3": 10.4, "from_the_nearest_Cu_site_A": 1.94}, "P_to_that_A": 2.27, "host_atoms_well_off_their_sites": 1, "over_the_lowest_form_eV": {"r²SCAN": 0.27}}, {"form": "C", "P": {"height_A": 1.74, "neighbours_A": {"Cu": [2.32, 2.36, 2.4, 2.43, 2.45, 2.47, 2.48, 2.49, 2.51, 2.63]}, "next_atom_beyond_those_A": 3.08, "Voronoi_volume_A3": 11.4, "from_the_nearest_Cu_site_A": 0.18, "Bader_charge_e": -0.54}, "Cu_atom_farthest_off_a_site": {"height_A": 0.13, "neighbours_A": {"Cu": [2.29, 2.32, 2.34, 2.34, 2.36, 2.37, 2.37, 2.56, 2.58, 2.59, 2.96]}, "next_atom_beyond_those_A": 3.66, "Voronoi_volume_A3": 10.4, "from_the_nearest_Cu_site_A": 1.94}, "P_to_that_A": 4.13, "host_atoms_well_off_their_sites": 1, "over_the_lowest_form_eV": {"r²SCAN": 0.64}}], "lowest_form_over_the_lowest_state_of_P_here_eV": {"r²SCAN": 0.1, "PBEsol": 0.05, "RPBE": 0.02}, "main_hops": [{"hop": 1, "between_forms": ["B", "B"], "atoms_that_move_A": [["Cu", 2.08], ["Cu", 2.08]], "Cu_at_the_top": {"height_A": 0.41, "neighbours_A": {"P": [2.24], "Cu": [2.33, 2.36, 2.47, 2.47, 2.49, 2.56, 2.57, 2.82]}, "next_atom_beyond_those_A": 2.95, "Voronoi_volume_A3": 12.1, "Bader_charge_e": 0.05}, "top_over_its_two_ends_eV": {"r²SCAN": [0.25, 0.25]}, "top_over_the_lowest_form_eV": {"r²SCAN": 0.52}}, {"hop": 2, "between_forms": ["A", "B"], "atoms_that_move_A": [["P", 2.0], ["Cu", 1.97]], "P_at_the_top": {"height_A": 0.56, "neighbours_A": {"Cu": [2.23, 2.24, 2.27, 2.31, 2.36, 2.42, 2.47, 2.69]}, "next_atom_beyond_those_A": 2.92, "Voronoi_volume_A3": 11.2, "Bader_charge_e": -0.52}, "top_over_its_two_ends_eV": {"r²SCAN": [0.53, 0.26]}, "top_over_the_lowest_form_eV": {"r²SCAN": 0.53}}, {"hop": 3, "between_forms": ["C", "A"], "atoms_that_move_A": [["Cu", 2.37], ["Cu", 2.3], ["P", 2.18], ["Cu", 2.01]], "P_at_the_top": {"height_A": 1.12, "neighbours_A": {"Cu": [2.25, 2.3, 2.3, 2.32, 2.34, 2.47, 2.67, 2.77]}, "next_atom_beyond_those_A": 2.91, "Voronoi_volume_A3": 11.7, "Bader_charge_e": -0.48}, "top_over_its_two_ends_eV": {"r²SCAN": [0.47, 1.1]}, "top_over_the_lowest_form_eV": {"r²SCAN": 1.1}}], "lowest_route_along_[001]": {"hops_in_a_repeat": 3, "repeat_A": {"[001]": 3.58, "[1-30]": 0.0}, "highest_hop": 2, "migration_barrier_eV": {"r²SCAN": 0.53, "PBEsol": 0.54, "RPBE": 0.5}}, "lowest_route_along_[1-30]": {"hops_in_a_repeat": 4, "repeat_A": {"[001]": 0.0, "[1-30]": 5.65}, "highest_hop": 3, "migration_barrier_eV": {"r²SCAN": 1.1, "PBEsol": 1.11, "RPBE": 1.01}}}], "result": {"in the perfect crystal": {"carried_in_r²SCAN_by": "P in place of Cu, with one Cu vacancy", "activation_energy_eV": {"r²SCAN": 1.5, "PBEsol": 1.64, "RPBE": 1.29}}, "along [001]": {"carried_in_r²SCAN_by": "P as an interstitial, or on a site beside an interstitial Cu atom", "activation_energy_eV": {"r²SCAN": 0.63, "PBEsol": 0.59, "RPBE": 0.52}}, "along [1-30]": {"carried_in_r²SCAN_by": "P as an interstitial, or on a site beside an interstitial Cu atom", "activation_energy_eV": {"r²SCAN": 1.21, "PBEsol": 1.16, "RPBE": 1.02}}, "segregation_energy_eV_negative_if_bound": {"r²SCAN": -0.77, "PBEsol": -0.7, "RPBE": -0.65}, "easiest_top_over_the_lowest_state_in_the_perfect_crystal_eV": {"r²SCAN": -0.13, "PBEsol": -0.11, "RPBE": -0.13}, "easiest_direction_less_the_perfect_crystal_eV": {"r²SCAN": -0.87, "PBEsol": -1.05, "RPBE": -0.77}, "agreement": "The methods agree on the sign. In r²SCAN, PBEsol and RPBE the activation energy is lower along the boundary. They span 0.28 eV, or 27% of the largest.", "with_the_segregation_energy_counted": {"about": "That difference plus the segregation energy is the change in the activation energy of the flux of P, while it's dilute and in equilibrium with the perfect crystal. A strongly bound one soon fills its sites, and then gains less.", "easiest_direction_less_the_perfect_crystal_eV": {"r²SCAN": -1.64, "PBEsol": -1.75, "RPBE": -1.42}, "agreement": "The methods agree on the sign. In r²SCAN, PBEsol and RPBE that flux has a lower activation energy along the boundary. They span 0.33 eV, or 19% of the largest."}, "log10_rates": {"about": "The common logarithm of (kT/h) exp(−E/kT), per second, with that activation energy as E. The prefactor is assumed, and entropies and correlation are left out, so it may be off by a few powers of ten.", "at_100_C": {"easiest direction": {"r²SCAN": 4.4, "PBEsol": 4.9, "RPBE": 5.9, "spread": 1.5}, "perfect crystal": {"r²SCAN": -7.4, "PBEsol": -9.3, "RPBE": -4.5, "spread": 4.8}}, "at_400_C": {"easiest direction": {"r²SCAN": 8.4, "PBEsol": 8.7, "RPBE": 9.3, "spread": 0.9}, "perfect crystal": {"r²SCAN": 1.9, "PBEsol": 0.9, "RPBE": 3.5, "spread": 2.6}}}}, "structures": {"of": "P as an interstitial, or on a site beside an interstitial Cu atom, at the boundary, relaxed in r²SCAN", "cell_A": [[7.1513, 5.6536, 0.0], [-7.1513, 5.6536, 0.0], [0.0, 0.0, 23.2678]], "boundary_at_z_A": 11.63, "symbols": "Cu Cu Cu Cu Cu Cu Cu Cu Cu Cu Cu Cu Cu Cu Cu Cu Cu Cu Cu Cu Cu Cu Cu Cu Cu Cu Cu Cu Cu Cu Cu Cu Cu Cu Cu Cu Cu Cu Cu Cu Cu Cu Cu Cu Cu Cu Cu Cu Cu Cu Cu Cu Cu Cu Cu Cu Cu Cu Cu Cu Cu Cu Cu Cu Cu Cu Cu Cu Cu Cu Cu Cu Cu Cu Cu Cu Cu Cu Cu Cu Cu Cu Cu Cu Cu Cu Cu Cu Cu Cu Cu Cu Cu Cu Cu Cu Cu Cu Cu Cu Cu Cu Cu Cu Cu Cu Cu Cu Cu Cu Cu Cu Cu Cu Cu Cu Cu Cu Cu Cu Cu Cu Cu Cu Cu Cu Cu Cu Cu Cu Cu Cu Cu Cu Cu Cu Cu Cu Cu Cu Cu Cu Cu Cu Cu Cu Cu Cu Cu Cu Cu Cu Cu Cu Cu Cu Cu Cu Cu Cu P", "lowest_form_A": [[-0.89, 10.37, 0.0], [-2.68, 6.55, 0.0], [-2.68, 8.78, 1.15], [-0.89, 7.06, 1.56], [-0.89, 7.06, 21.7], [-2.68, 8.78, 22.12], [2.68, 4.71, 0.0], [0.89, 0.9, 0.0], [0.89, 3.13, 1.15], [2.68, 1.4, 1.56], [2.68, 1.4, 21.7], [0.89, 3.13, 22.12], [2.68, 10.37, 0.0], [0.89, 6.55, 0.0], [0.89, 8.78, 1.15], [2.68, 7.06, 1.56], [2.68, 7.06, 21.7], [0.89, 8.78, 22.12], [6.26, 10.37, 0.0], [4.47, 6.55, 0.0], [4.47, 8.78, 1.15], [6.26, 7.06, 1.56], [6.26, 7.06, 21.7], [4.47, 8.78, 22.12], [-2.68, 11.01, 2.09], [-0.89, 9.35, 2.7], [-2.68, 7.61, 3.28], [-0.9, 5.93, 3.82], [-2.68, 9.89, 4.37], [-0.9, 8.19, 4.96], [-2.68, 6.49, 5.53], [-0.88, 10.46, 6.05], [-2.68, 8.76, 6.64], [-0.9, 7.05, 7.22], [-2.68, 11.05, 7.71], [-0.87, 9.34, 8.29], [-2.68, 7.6, 8.89], [-0.89, 5.9, 9.5], [-2.68, 10.0, 9.87], [-0.79, 8.12, 10.44], [-2.68, 6.36, 11.6], [-0.96, 10.43, 11.63], [-0.78, 8.13, 12.82], [-2.68, 10.01, 13.4], [-0.89, 5.9, 13.76], [-2.68, 7.6, 14.38], [-0.87, 9.35, 14.98], [-2.68, 11.05, 15.55], [-0.9, 7.05, 16.05], [-2.68, 8.76, 16.63], [-0.88, 10.46, 17.22], [-2.68, 6.49, 17.74], [-0.9, 8.19, 18.31], [-2.68, 9.89, 18.89], [-0.9, 5.93, 19.45], [-2.68, 7.61, 19.98], [-0.89, 9.35, 20.57], [-2.68, 11.01, 21.17], [0.89, 5.36, 2.09], [2.68, 3.7, 2.7], [0.9, 1.95, 3.28], [2.69, 0.27, 3.82], [0.89, 4.24, 4.37], [2.69, 2.54, 4.96], [0.9, 0.83, 5.52], [2.68, 4.8, 6.05], [0.89, 3.1, 6.62], [2.7, 1.4, 7.22], [0.88, 5.35, 7.76], [2.67, 3.69, 8.29], [0.9, 1.94, 8.86], [2.69, 0.24, 9.5], [0.92, 4.25, 10.04], [2.58, 2.47, 10.45], [0.85, 0.87, 11.63], [2.75, 4.77, 11.63], [2.58, 2.47, 12.82], [0.92, 4.25, 13.22], [2.68, 0.25, 13.76], [0.9, 1.94, 14.41], [2.67, 3.69, 14.98], [0.88, 5.35, 15.5], [2.7, 1.4, 16.05], [0.89, 3.1, 16.65], [2.68, 4.8, 17.21], [0.9, 0.84, 17.75], [2.69, 2.54, 18.31], [0.89, 4.24, 18.9], [2.69, 0.28, 19.45], [0.9, 1.95, 19.99], [2.68, 3.7, 20.57], [0.89, 5.36, 21.18], [0.9, 11.01, 2.09], [2.68, 9.35, 2.69], [0.89, 7.61, 3.28], [2.68, 5.93, 3.81], [0.9, 9.89, 4.37], [2.69, 8.19, 4.94], [0.89, 6.49, 5.52], [2.7, 10.45, 6.08], [0.9, 8.75, 6.62], [2.68, 7.06, 7.2], [0.91, 11.0, 7.76], [2.69, 9.32, 8.33], [0.9, 7.6, 8.86], [2.65, 5.95, 9.48], [0.88, 9.91, 10.04], [2.63, 8.15, 10.48], [0.94, 6.52, 11.64], [2.64, 10.36, 11.63], [2.63, 8.15, 12.79], [0.88, 9.91, 13.22], [2.65, 5.95, 13.78], [0.9, 7.6, 14.41], [2.69, 9.32, 14.94], [0.91, 11.01, 15.5], [2.69, 7.06, 16.07], [0.9, 8.76, 16.65], [2.7, 10.45, 17.19], [0.89, 6.49, 17.75], [2.69, 8.19, 18.32], [0.9, 9.89, 18.9], [2.68, 5.93, 19.46], [0.89, 7.61, 19.99], [2.68, 9.35, 20.58], [0.9, 11.01, 21.18], [4.47, 11.01, 2.09], [6.26, 9.35, 2.69], [4.47, 7.61, 3.27], [6.26, 5.93, 3.81], [4.47, 9.88, 4.38], [6.26, 8.19, 4.95], [4.47, 6.5, 5.49], [6.25, 10.45, 6.08], [4.47, 8.74, 6.65], [6.26, 7.05, 7.2], [4.47, 11.0, 7.8], [6.26, 9.32, 8.33], [4.47, 7.58, 8.94], [6.3, 5.95, 9.48], [4.47, 9.85, 10.09], [6.31, 8.15, 10.48], [4.47, 6.72, 11.64], [6.3, 10.35, 11.63], [6.31, 8.15, 12.79], [4.47, 9.86, 13.18], [6.3, 5.95, 13.78], [4.47, 7.58, 14.33], [6.26, 9.32, 14.94], [4.47, 11.0, 15.47], [6.26, 7.06, 16.07], [4.47, 8.74, 16.62], [6.25, 10.45, 17.19], [4.47, 6.5, 17.77], [6.26, 8.19, 18.32], [4.47, 9.89, 18.89], [6.26, 5.93, 19.46], [4.47, 7.61, 20.0], [6.26, 9.35, 20.58], [4.47, 11.01, 21.18], [-2.68, 8.63, 11.64]], "top_of_the_easiest_route_A": [[-0.89, 10.37, 0.0], [-2.68, 6.55, 0.0], [-2.68, 8.78, 1.15], [-0.89, 7.06, 1.56], [-0.89, 7.06, 21.7], [-2.68, 8.78, 22.12], [2.68, 4.71, 0.0], [0.89, 0.9, 0.0], [0.89, 3.13, 1.15], [2.68, 1.4, 1.56], [2.68, 1.4, 21.7], [0.89, 3.13, 22.12], [2.68, 10.37, 0.0], [0.89, 6.55, 0.0], [0.89, 8.78, 1.15], [2.68, 7.06, 1.56], [2.68, 7.06, 21.7], [0.89, 8.78, 22.12], [6.26, 10.37, 0.0], [4.47, 6.55, 0.0], [4.47, 8.78, 1.15], [6.26, 7.06, 1.56], [6.26, 7.06, 21.7], [4.47, 8.78, 22.12], [-2.68, 11.02, 2.1], [-0.89, 9.37, 2.69], [-2.67, 7.64, 3.29], [-0.88, 5.96, 3.83], [-2.68, 9.93, 4.38], [-0.88, 8.25, 4.95], [-2.66, 6.54, 5.53], [-0.88, 10.52, 6.08], [-2.66, 8.83, 6.65], [-0.88, 7.13, 7.21], [-2.68, 11.11, 7.74], [-0.84, 9.44, 8.36], [-2.6, 7.74, 8.89], [-0.81, 6.13, 9.67], [-2.74, 10.16, 9.95], [0.24, 8.26, 10.95], [-2.79, 6.34, 11.91], [-0.9, 10.43, 11.58], [-0.95, 7.99, 12.94], [-2.66, 9.82, 13.25], [-0.91, 5.77, 13.85], [-2.73, 7.5, 14.46], [-0.91, 9.26, 15.0], [-2.68, 10.95, 15.5], [-0.91, 6.98, 16.08], [-2.69, 8.7, 16.67], [-0.9, 10.4, 17.23], [-2.7, 6.43, 17.75], [-0.9, 8.14, 18.33], [-2.69, 9.86, 18.91], [-0.9, 5.89, 19.45], [-2.69, 7.58, 19.99], [-0.9, 9.33, 20.58], [-2.69, 11.0, 21.18], [0.9, 5.37, 2.1], [2.69, 3.71, 2.7], [0.9, 1.98, 3.28], [2.7, 0.31, 3.82], [0.9, 4.27, 4.38], [2.7, 2.58, 4.97], [0.92, 0.9, 5.51], [2.67, 4.86, 6.08], [0.9, 3.15, 6.66], [2.73, 1.47, 7.24], [0.87, 5.44, 7.81], [2.66, 3.77, 8.32], [0.93, 1.99, 8.94], [2.82, 0.38, 9.54], [0.89, 4.29, 10.1], [2.69, 2.58, 10.49], [0.89, 0.95, 11.64], [2.73, 4.73, 11.67], [2.69, 2.42, 12.82], [0.92, 4.1, 13.25], [2.63, 0.17, 13.8], [0.9, 1.86, 14.38], [2.69, 3.6, 14.98], [0.89, 5.26, 15.52], [2.65, 1.32, 16.09], [0.89, 3.03, 16.64], [2.68, 4.74, 17.21], [0.88, 0.78, 17.76], [2.67, 2.49, 18.33], [0.88, 4.2, 18.9], [2.68, 0.24, 19.45], [0.89, 1.93, 19.99], [2.68, 3.68, 20.58], [0.89, 5.35, 21.18], [0.9, 11.02, 2.09], [2.69, 9.37, 2.69], [0.9, 7.64, 3.28], [2.68, 5.96, 3.82], [0.91, 9.94, 4.36], [2.7, 8.24, 4.95], [0.9, 6.54, 5.53], [2.73, 10.52, 6.07], [0.91, 8.85, 6.6], [2.7, 7.12, 7.19], [0.93, 11.12, 7.71], [2.74, 9.44, 8.3], [0.93, 7.74, 8.76], [2.58, 6.04, 9.53], [0.98, 10.21, 9.91], [2.65, 8.25, 10.44], [0.93, 6.29, 12.03], [2.6, 10.34, 11.66], [2.6, 8.06, 12.76], [0.82, 9.78, 13.23], [2.7, 5.84, 13.82], [0.89, 7.5, 14.42], [2.65, 9.24, 14.94], [0.88, 10.93, 15.5], [2.68, 6.98, 16.08], [0.89, 8.69, 16.65], [2.67, 10.38, 17.2], [0.88, 6.43, 17.76], [2.68, 8.14, 18.32], [0.89, 9.85, 18.91], [2.68, 5.9, 19.46], [0.89, 7.58, 19.99], [2.68, 9.33, 20.57], [0.9, 11.0, 21.18], [4.48, 11.02, 2.1], [6.26, 9.37, 2.69], [4.47, 7.63, 3.28], [6.27, 5.96, 3.82], [4.49, 9.93, 4.38], [6.27, 8.23, 4.95], [4.48, 6.55, 5.51], [6.27, 10.5, 6.09], [4.5, 8.82, 6.65], [6.27, 7.14, 7.22], [4.54, 11.1, 7.82], [6.28, 9.41, 8.38], [4.46, 7.66, 8.93], [6.26, 6.05, 9.47], [4.5, 9.94, 10.09], [6.27, 8.19, 10.5], [4.46, 6.65, 11.61], [6.25, 10.32, 11.69], [6.25, 8.08, 12.81], [4.42, 9.76, 13.21], [6.26, 5.86, 13.77], [4.44, 7.52, 14.35], [6.24, 9.22, 14.96], [4.44, 10.91, 15.5], [6.25, 6.98, 16.06], [4.45, 8.68, 16.63], [6.24, 10.39, 17.2], [4.47, 6.44, 17.76], [6.25, 8.14, 18.32], [4.46, 9.85, 18.89], [6.25, 5.9, 19.47], [4.47, 7.58, 19.99], [6.25, 9.33, 20.57], [4.47, 11.0, 21.18], [-2.12, 8.34, 11.07]]}, "notes_on_the_results": {"doubts": ["For P as an interstitial, or on a site beside an interstitial Cu atom, at the boundary: its highest hop along [1-30] moves 4 atoms at once, by 8.9 Å in all, in a cell only 9.1 Å wide, so its barrier may depend on that width."]}, "run_times": ["search for forms and paths on the learned potential PET-MAD, 25 runs (107 to 161 atoms): 2 to 2,527 s each on 8 vCPUs (AMD EPYC, AMD EPYC 9755, Intel Xeon).", "search for forms and paths on the learned potential PET-MAD, 4 runs (159 to 161 atoms): 48 to 4,036 s each on 16 vCPUs (AMD EPYC, AMD EPYC 9755).", "r²SCAN relaxations of forms, paths and saddles in the DFT code, 40 runs (107 to 160 atoms): 58 to 1,344 s each on 8 vCPUs (AMD EPYC).", "r²SCAN single point, with a search for lower electronic states, in the DFT code, 7 runs (108 to 160 atoms): 359 to 796 s each on 16 vCPUs (AMD EPYC).", "PBEsol stresses of the perfect crystal, for its lattice, in the DFT code (1 atoms): 4 s on 16 vCPUs (AMD EPYC).", "PBEsol single point, with a search for lower electronic states, in the DFT code, 3 runs (160 atoms): 453 to 596 s each on 16 vCPUs (AMD EPYC).", "RPBE stresses of the perfect crystal, for its lattice, in the DFT code (1 atoms): 5 s on 16 vCPUs (AMD EPYC).", "RPBE single point, with a search for lower electronic states, in the DFT code, 3 runs (160 atoms): 482 to 601 s each on 16 vCPUs (AMD EPYC).", "r²SCAN single point, with a search for lower electronic states, in the DFT code, 15 runs (107 to 161 atoms): 30 to 67 s each on one H200.", "r²SCAN single point, with a search for lower electronic states, in the DFT code, 3 runs (159 to 161 atoms): 54 to 62 s each on one H100.", "PBEsol single point, with a search for lower electronic states, in the DFT code, 5 runs (159 to 161 atoms): 22 to 29 s each on one H200.", "PBEsol single point, with a search for lower electronic states, in the DFT code, 3 runs (159 to 161 atoms): 28 s each on one H100.", "RPBE single point, with a search for lower electronic states, in the DFT code, 5 runs (159 to 161 atoms): 24 to 31 s each on one H200.", "RPBE single point, with a search for lower electronic states, in the DFT code, 3 runs (159 to 161 atoms): 29 to 31 s each on one H100.", "r²SCAN relaxations of forms, paths and saddles in the DFT code, 13 runs (161 atoms): 104 to 1,101 s each on 16 vCPUs (AMD EPYC).", "r²SCAN relaxations of forms, paths and saddles in the DFT code, 6 runs (161 atoms): 13 to 52 s each on one H100.", "force constants on the learned potential PET-MAD, from which DFT's optimiser starts, 4 runs (161 atoms): 63 to 89 s each on 8 vCPUs (AMD EPYC, AMD EPYC 9755).", "PBEsol single point, with a search for lower electronic states, in the DFT code, 7 runs (107 to 109 atoms): 307 to 333 s each on 8 vCPUs (AMD EPYC).", "RPBE single point, with a search for lower electronic states, in the DFT code, 7 runs (107 to 109 atoms): 325 to 412 s each on 8 vCPUs (AMD EPYC)."]}